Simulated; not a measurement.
{"title": "A molecule parts over two of the surface's atoms (the etchant: HF; the proton's relay: none; the surface: bare monoclinic HfO₂(-111); the earlier steps: 3 × HF on one Hf; the atoms to which its halves are drawn: Hf and O)", "sort": "a molecule parts over two of the surface's atoms", "series": [{"series": "A molecule parts over two of the surface's atoms (the etchant: HF; the proton's relay: none; the earlier steps: 3 × HF on one cation; the atoms to which its halves are drawn: a cation and O)", "what_changes": "the surface and its site", "here": "bare monoclinic HfO₂(-111); Hf and O"}, {"series": "A molecule parts over two of the surface's atoms (the etchant: HF; the proton's relay: none; the surface: bare monoclinic HfO₂(-111); the atoms to which its halves are drawn: Hf and O; the earlier steps' gas: HF)", "what_changes": "the number of earlier steps on that atom", "here": "3"}, {"series": "A molecule parts over two of the surface's atoms (the etchant: HX; the proton's relay: none; the surface: bare monoclinic HfO₂(-111); the earlier steps: 3 × HX on one Hf; the atoms to which its halves are drawn: Hf and O)", "what_changes": "the halogen X", "here": "F"}], "method": "The structures were to be converged with r²SCAN+rVV10 on a slab, in the DFT code, after any search for them with a learned potential.", "no_result": "The step wasn't searched, since the product of the earlier step *HfF₂ + *O + HF(g) → *HfF₂–F + *O–H rearranged as it relaxed. ", "run_times": ["search for the lowest product with the learned potential PET-MAD and D3(BJ), 4 runs (110 to 114 atoms): 292 to 527 s each on 16 vCPUs (AMD EPYC, Intel Xeon).", "r²SCAN+rVV10 relaxation, with the learned potential PET-MAD choosing the steps, 10 runs (108 to 114 atoms): 45 to 284 s each on 16 vCPUs (AMD EPYC).", "r²SCAN+rVV10 single point, with a search for lower electronic states, 10 runs (108 to 114 atoms): 79 to 150 s each on 16 vCPUs (AMD EPYC).", "r²SCAN+rVV10 relaxation of a molecule in the DFT code, with the learned potential PET-MAD choosing the steps (2 atoms): 11 s on 8 vCPUs (AMD EPYC).", "r²SCAN+rVV10 single point of a molecule in the DFT code, with a search for lower electronic states (2 atoms): 17 s on 8 vCPUs (AMD EPYC)."]}